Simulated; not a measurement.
{"series": "Pairs of Ga on a site of Si with a defect on a site of Si in α-quartz, at the charge 0", "what_changes": "the partner", "about": "These values are gathered from the members' own records, and the series may have further members that aren't given here. A pair of members is compared in the methods that have both. The methods disagree on it if two put it in opposite orders, each by more than any stated margin, and it's otherwise too close to tell if one is within that margin. Signs are counted likewise. A percentage is null where the mean size is within the margin. Agreement between methods doesn't show that they're right.", "quantities": [{"quantity": "the relaxation volume, in Å³", "methods_and_checks": ["Plane-wave PAW DFT, from supercells' stresses, with each method on its own lattice. Against measurements, and as a share of their mean size, HSE06 missed the volumes of 12 dopants in Si, Ge, GaAs and diamond by 20% on average, the pressure shifts of 16 levels in Si, Ge, GaAs and InP by 19%, and the traceless dipoles of 6 defects in Si and diamond by 26%, with every clear sign right. Most of those levels' shifts are largely the band's own. No other host was checked, and so no oxide or nitride."], "members": [{"member": "As on a site of Si", "note": "This volume may depend on the supercell."}, {"member": "C on a site of Si", "note": "This volume may depend on the supercell."}, {"member": "Ga on a site of Si", "note": "This volume may depend on the supercell."}, {"member": "Mg on a site of Si", "note": "This volume may depend on the supercell."}, {"member": "P on a site of Si", "note": "This volume may depend on the supercell."}, {"member": "Sn on a site of Si", "HSE06": 18.6, "DD-r²SCAN": 19.9, "r²SCAN": 17.2}]}]}